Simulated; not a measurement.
{"title": "Ca dissolved in Ta₅N₆", "series": ["Ca in conducting nitrides, between the sites", "Ca in conducting nitrides, on a metal's site", "Guests in Ta₅N₆, between the sites", "Guests in Ta₅N₆, on the Ta site"], "method": "Plane-wave PAW DFT in our DFT code, in a neutral periodic cell of the ideal crystal, of fixed size, at 0 K, with no zero-point energy or spin–orbit coupling. The learned potential PET-MAD-S 1.6 proposed starting structures, and gives none of the values. r²SCAN relaxed them with quicker settings: a 2×2×1 k-mesh, a smearing of 0.2 eV, coarser grids, larger cores for a host's late metals, and plane waves that fade out around 390 eV. r²SCAN's energies are single points at those structures, on a 7×7×3 mesh (interpolated from a coarser one) with that cutoff at 510 eV and a search for lower electronic and magnetic states, and are extrapolated from a smearing of 0.1 eV to none. PBEsol, RPBE and optB86b-vdW gave single points on the coarse mesh, with spin only where r²SCAN has moments and with those structures stretched to each one's own lattice, and take r²SCAN's correction for the mesh. Tantalum has 13 valence electrons.", "definitions": "A solution energy is that of putting one guest atom in the crystal, and is positive where that costs energy. The guest comes from face-centred cubic Ca. A removed host atom joins its own pure element (body-centred cubic Ta; N₂ gas), so energies for different sites aren't for one equilibrium. A relaxation volume is by how much the defect would swell the crystal at a fixed shape (which the bulk modulus also assumes), from the cell's pressure. The strain energy is roughly what that swelling would take off the solution energy, and hasn't been taken off.", "known_errors": "These solution energies haven't been checked against measurements. In tests, a final mesh 1.6 times as dense moved 9 solution energies by 0.03 eV on average (0.9% of their size, and 0.06 eV at most). Cells of twice the size moved 15 solution energies by 0.05 eV on average (1.4% of their size, and 0.19 eV at most). VASP in our DFT code's place moved 9 solution energies by 0.01 eV on average (0.3% of their size, and 0.03 eV at most).", "host": {"name": "Ta₅N₆", "structure": "Nb₅N₆ type, with ordered metal vacancies", "space_group": "P6_3/mcm (193)", "r²SCAN lattice constants, Å": [5.186, 5.186, 10.42], "r²SCAN bulk modulus, GPa": 306, "supercell": "176 sites, at least 10.37 Å from their images", "formation energy, eV per atom": {"r²SCAN": -1.3, "PBEsol": -1.31, "RPBE": -0.93, "optB86b-vdW": -1.3}, "r²SCAN mean Bader charges, e": {"Ta": 2.05, "N": -1.71}}, "sites": {"on the Ta site": {"solution energy, eV": {"against pure Ta": {"r²SCAN": -0.84, "PBEsol": -0.41, "RPBE": -0.56, "optB86b-vdW": -0.68}}, "agreement": "r²SCAN, PBEsol, RPBE and optB86b-vdW put it from -0.84 to -0.41 eV, a spread of 51% of r²SCAN's value.", "in r²SCAN": {"guest's nearest atoms' distances, Å": {"N": [2.24, 2.24, 2.24, 2.24, 2.24, 2.24]}, "guest's Bader charge, e": 1.37, "guest's Bader volume, Å³": 9.3, "guest's moment, μB": 0.0, "relaxation volume, Å³": 5.1, "those distances in the perfect crystal, Å": {"N": [2.13, 2.13, 2.13, 2.13, 2.13, 2.13]}, "guest's distance from the site, Å": 0.0, "largest move of a host atom, Å": 0.12, "strain energy of the fixed cell, eV": 0.01, "atoms around the guest (x y z from it, Å)": "N -1.79 0.08 -1.34; N -0.97 1.51 1.34; N 0.97 1.51 -1.34; N -0.82 -1.59 1.34; N 0.82 -1.59 -1.34; N 1.79 0.08 1.34; Ta 0.00 -2.96 0.00; Ta 2.56 1.48 0.00; Ta -2.56 1.48 0.00; Ta -0.83 1.54 -2.62; Ta -1.75 -0.05 2.62; Ta -0.92 -1.49 -2.62; Ta 0.83 1.55 2.62; Ta 1.75 -0.05 -2.62; Ta 0.92 -1.49 2.62", "each Wyckoff site's energy over the lowest, with the quicker settings, eV": [["4d", 0.0], ["6g", 1.53]]}}, "added, as an interstitial": {"solution energy, eV": {"r²SCAN": 0.06, "PBEsol": -0.12, "RPBE": 0.55, "optB86b-vdW": -0.26}, "agreement": "r²SCAN, PBEsol, RPBE and optB86b-vdW put it from -0.26 to 0.55 eV, a spread of 1350% of r²SCAN's value, and differ on its sign.", "in r²SCAN": {"form": "The guest lies off the sites, 2.18 Å from the nearest.", "guest's nearest atoms' distances, Å": {"N": [2.25, 2.25, 2.26, 2.26, 2.26, 2.26]}, "guest's Bader charge, e": 1.34, "guest's Bader volume, Å³": 9.3, "guest's moment, μB": 0.0, "relaxation volume, Å³": 10.9, "atoms around the guest (x y z from it, Å)": "N -0.92 -1.59 -1.30; N 0.92 1.59 1.30; N 1.84 0.01 -1.31; N -1.84 -0.01 1.31; N 0.91 -1.60 1.31; N -0.92 1.60 -1.31; Ta -2.71 -1.56 0.00; Ta 2.71 1.56 0.00; Ta 0.00 -3.13 0.00; Ta -0.01 3.14 0.00; Ta 0.85 -1.46 -2.67; Ta -0.85 1.46 2.66; Ta 1.69 -0.01 2.67; Ta -1.69 0.01 -2.67; Ta 2.73 -1.58 0.00; Ta -2.73 1.58 0.00; Ta -0.85 -1.48 2.66; Ta 0.85 1.48 -2.66", "strain energy of the fixed cell, eV": 0.06}}}, "notes_on_the_results": {"doubts": ["In r²SCAN this ideal crystal would gain by forming vacancies at any chemical potentials, so a real one probably differs from it, and nothing is given for an equilibrium."]}, "run_times": ["r²SCAN relaxation of the perfect supercell, in our DFT code (176 atoms): 78 s on 16 vCPUs (AMD EPYC).", "r²SCAN single points at the full cutoff, on the fine mesh with a search for lower electronic states, and on the coarse mesh, in our DFT code (176 atoms): 936 s on 32 vCPUs (Intel Xeon).", "single points in PBEsol, RPBE, optB86b-vdW, in our DFT code (176 atoms): 136 s on 8 vCPUs (AMD EPYC).", "relaxations of a reference crystal or molecule in each functional, in our DFT code, 8 runs (1 to 22 atoms): 5 to 45 s each on 8 vCPUs (AMD EPYC).", "a search for single sites' forms with the learned potential PET-MAD-S 1.6, which only proposes structures (176 atoms): 128 s on 4 vCPUs (Intel Xeon).", "r²SCAN relaxations of one site, in our DFT code (176 atoms): 244 s on 8 vCPUs (AMD EPYC 9755).", "r²SCAN single points at the full cutoff, on the fine mesh with a search for lower electronic states, and on the coarse mesh, in our DFT code, 3 runs (176 to 177 atoms): 39 to 53 s each on one H100.", "single points in PBEsol, RPBE, optB86b-vdW, in our DFT code, 2 runs (176 to 177 atoms): 15 to 17 s each on one H100.", "a search for forms and paths with the learned potential PET-MAD-S 1.6, which only proposes structures (177 atoms): 11,540 s on 8 vCPUs (AMD EPYC).", "a stretch of the search for the lowest path, which is many r²SCAN relaxations and elastic bands, in our DFT code, 2 runs (177 atoms): 471 to 944 s each on one H100.", "a search for forms and paths with the learned potential PET-OMat-S 1.0, which only proposes structures (177 atoms): 1,629 s on 8 vCPUs (Intel Xeon)."]}